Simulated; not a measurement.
{"material": "R-3m GeSb₂Te₄(0001) on C2/c SrSiO₃(10-1)", "family": "junctions of semiconductors and insulators", "design": {"substrate": "SrSiO3", "film": "GeSb2Te4", "fit": 1}, "method": "One abrupt interface between two stoichiometric slabs in vacuum, at 0 K, with the film strained to the substrate. Indices are on the axes of each space group's standard setting. Each crystal was relaxed beforehand in r²SCAN+rVV10 in VASP. The learned potential PET-MAD ranked its faces and endings, and with D3 chose the arrangement, and but for magnetic metals and some other magnets set the film's thinning and inner displacements and each slab's far face, which DFT holds as they are. r²SCAN+rVV10 in our DFT code (PAW, 480 eV, dipole correction) relaxed up to 6 Å on each side of the interface, and the same atoms of each slab alone, for up to three pairs of endings. The values are those of the pair with the highest work of separation less the cost of its two cuts, which is the potential's less what the bare slabs gain in DFT. Band edges are those of the unstrained bulk crystals in HSE06, plus any spin–orbit shift, lined up by the atoms' potentials in each slab's middle, and followed to the interface along any field there. The spin–orbit shifts of GeSb₂Te₄ are HSE06's own, on that build. They're how far the whole zone's edges move, against the mean potential, when the coupling is turned on. The spin–orbit shifts of SrSiO₃ are from r²SCAN in VASP.", "check_against_measurements": {"summary": "The valence offsets were compared with published measurements on 103 pairs, whatever face was measured, and the conduction offsets on 40, many of them derived from measured gaps. They were 0.91 and 0.93 eV off (root mean square). Half of the valence offsets were within 0.38 eV, but 19 missed by over 1 eV, and the worst by 3.9 eV. Sorted afterwards, those with a face that is said to be made neutral by a partly filled plane, or with a warning of a field, did no better than predicting no change, and those with a gap of over 6 eV were about 1.2 eV off. The work and the dipole are unchecked. About a fifth of the library was added after this comparison: most of its magnets, ordered alloys and semimetals, every crystal of over 24 atoms, and those with Pr, Nd or a noble gas.", "properties": {"valence offset": {"bar": "missed, with a mean error in a change of 0.92 eV, against a bar of 0.35 and 1.76 for predicting no change", "least_change_taken_as_resolved": "0.95 eV"}, "conduction offset": {"bar": "missed, with a mean error in a change of 0.70 eV, against a bar of 0.35 and 1.42 for predicting no change", "least_change_taken_as_resolved": "0.95 eV"}}}, "known_limit": "Our DFT code often warns that a k-mesh, which is shifted off Γ, lacks the crystal's symmetry. For 107 bulk crystals with that warning, the HSE06 gaps were within 0.1 eV of VASP's. Its effect on the slabs is untested.", "warnings": ["Only those faces of SrSiO₃ that have small cells were tried, so it may have one of lower energy.", "GeSb₂Te₄ is a small ordered cell, which stands for a crystal whose mixed atoms are usually disordered. Its gap and band edges may differ from a random one's by a few tenths of an eV.", "Nothing tests how far the two crystals would react in time, or whether this interface could be grown. Other faces, endings or oxygen contents can give very different values."], "caution": "Some of these results are doubtful; see the notes after them.", "substrate": {"formula": "SrSiO3", "space_group": "C2/c", "lattice_lengths_A": [12.29, 7.119, 10.878], "face": "(10-1)", "cells_in_the_ending": 1, "outer_planes_before_relaxing": "O₂, Sr₂ at 1.0 Å, Si₂O₂ at 1.5 Å, O₄ at 1.7 Å", "on_the_relaxed_bare_face": "each element's outermost atom lies at a depth of 0.0 Å for O, 1.0 Å for Sr and 1.2 Å for Si", "hse06_gap_eV": 6.45, "r2scan_rvv10_gap_without_spin_orbit_coupling_eV": 5.24, "spin_orbit_coupling_included": true, "bare_ionisation_energy_eV": 8.01, "bare_electron_affinity_eV": 1.55}, "film": {"formula": "GeSb2Te4", "space_group": "R-3m", "lattice_lengths_A": [4.26, 4.26, 41.25], "face": "(0001)", "cells_in_the_ending": 1, "outer_planes_before_relaxing": "Te, Sb at 1.7 Å", "on_the_relaxed_bare_face": "each element's outermost atom lies at a depth of 0.0 Å for Te, 1.7 Å for Sb and 5.4 Å for Ge", "note": "The lattice lengths are the unstrained crystal's, and the bare levels the strained film's.", "hse06_gap_eV": 0.12, "r2scan_rvv10_gap_without_spin_orbit_coupling_eV": 0.31, "spin_orbit_coupling_included": true, "bare_ionisation_energy_eV": 4.57, "bare_electron_affinity_eV": 4.44}, "fit": "6 cells of GeSb₂Te₄(0001) on 1 of SrSiO₃(10-1), with [10-10] along [010], in 93.2 Å² and 204 atoms; the film is strained by +2.4% and −3.5% in the plane and +0.8% along its normal", "values": {"valence_offset_eV": 3.54, "conduction_offset_eV": -2.79, "work_of_separation_J_per_m2": 0.31, "shortest_distance_across_A": 3.03, "interface_dipole_eV": 0.1, "alignment": "straddling (type I), with the lower conduction edge in GeSb₂Te₄ and the higher valence edge in GeSb₂Te₄"}, "standard_errors": {}, "definitions": {"valence_offset_eV": "The film's valence edge less the substrate's.", "conduction_offset_eV": "The film's conduction edge less the substrate's.", "work_of_separation_J_per_m2": "The energy to part the interface into two relaxed slabs, with the film still strained.", "shortest_distance_across_A": "The shortest distance between an atom of the substrate and one of the film.", "interface_dipole_eV": "How far joining raises the film's levels against the substrate's, from where a common vacuum level puts them."}, "search": ["the learned potential PET-MAD, with D3's dispersion, relaxed 32 placings, and has a work of separation of 0.35 J/m² for this one", "SrSiO₃ ends, before relaxing and in one cell of its face, in O₂, Sr₂ at 1.0 Å, Si₂O₂ at 1.5 Å, O₄ at 1.7 Å", "GeSb₂Te₄ ends, before relaxing and in one cell of its face, in Te, Sb at 1.7 Å"], "other_endings": [], "bonding": "shortest distance across 3.03 Å (Te–O, the film's atom first); contacts within 1.17 times their covalent radii and 0.7 Å of both atoms' shortest: Te–Sr 2.1 per nm² at 3.47–3.62 Å", "structure": {"cell_A": [[7.119, 0.0, 0.0], [0.0, 13.089, 0.0], [0.0, 0.0, 60.48]], "symbols": "O O Sr Sr Si Si O O O O O O Sr Sr Si Si O O O O O O O O Si Si Sr Sr O O O O Sr Sr Si Si O O O O O O Sr Sr Si Si O O O O O O O O Si Si Sr Sr O O O O Sr Sr Si Si O O O O O O Sr Sr Si Si O O O O O O O O Si Si Sr Sr O O O O Sr Sr Si Si O O O O O O Sr Sr Si Si O O O O O O O O Si Si Sr Sr O O Te Sb Te Ge Te Sb Te Te Sb Te Ge Te Sb Te Te Sb Te Ge Te Sb Te Te Sb Te Ge Te Sb Te Te Sb Te Ge Te Sb Te Te Sb Te Ge Te Sb Te Te Sb Te Ge Te Sb Te Te Sb Te Ge Te Sb Te Te Sb Te Ge Te Sb Te Te Sb Te Ge Te Sb Te Te Sb Te Ge Te Sb Te Te Sb Te Ge Te Sb Te", "substrate_atoms": 120, "positions_from_the_learned_potential_A": [[2.65, 4.01, 7.34], [0.9, 10.55, 7.33], [1.97, 8.63, 8.33], [1.6, 2.08, 8.33], [3.2, 4.84, 8.55], [0.36, 11.38, 8.55], [5.82, 11.33, 8.78], [4.86, 4.78, 8.77], [6.6, 2.72, 9.02], [4.08, 9.27, 9.01], [2.85, 6.38, 8.88], [0.72, 12.92, 8.88], [5.45, 0.61, 9.9], [5.22, 7.15, 9.9], [4.81, 10.46, 9.76], [5.87, 3.92, 9.76], [0.96, 10.53, 9.91], [2.6, 3.99, 9.91], [0.64, 8.01, 10.51], [2.92, 1.47, 10.51], [4.05, 11.57, 10.63], [6.63, 5.03, 10.63], [4.9, 3.1, 10.87], [5.78, 9.64, 10.86], [0.3, 9.5, 11.02], [3.26, 2.95, 11.02], [1.66, 5.89, 11.33], [1.9, 12.43, 11.33], [6.48, 0.15, 11.99], [4.2, 6.7, 11.99], [0.67, 10.09, 12.45], [2.89, 3.55, 12.45], [5.4, 4.48, 13.04], [5.28, 11.02, 13.04], [6.82, 0.88, 13.36], [3.86, 7.42, 13.36], [2.21, 7.3, 13.55], [1.35, 0.75, 13.55], [3.1, 11.91, 13.7], [0.46, 5.36, 13.7], [6.44, 2.38, 13.74], [4.24, 8.92, 13.74], [1.78, 9.74, 14.58], [1.78, 3.2, 14.58], [1.19, 6.47, 14.58], [2.37, 13.02, 14.58], [4.5, 6.47, 14.58], [6.18, 13.02, 14.58], [4.24, 4.02, 15.42], [6.44, 10.56, 15.42], [0.46, 7.58, 15.46], [3.1, 1.03, 15.46], [1.35, 12.19, 15.62], [2.21, 5.64, 15.62], [3.86, 5.52, 15.8], [6.82, 12.07, 15.8], [5.28, 1.92, 16.13], [5.4, 8.46, 16.13], [2.9, 9.34, 16.74], [0.66, 2.79, 16.74], [4.22, 6.25, 17.17], [6.46, 12.8, 17.17], [1.84, 0.58, 17.79], [1.72, 7.13, 17.79], [3.26, 10.07, 18.11], [0.3, 3.52, 18.11], [5.77, 3.4, 18.3], [4.91, 9.95, 18.3], [6.66, 8.01, 18.45], [4.02, 1.47, 18.45], [2.88, 11.57, 18.49], [0.68, 5.03, 18.49], [5.34, 5.85, 19.33], [5.34, 12.39, 19.33], [4.75, 2.57, 19.33], [5.93, 9.12, 19.33], [0.94, 2.57, 19.33], [2.62, 9.12, 19.33], [0.68, 0.12, 20.17], [2.88, 6.67, 20.17], [4.02, 3.68, 20.21], [6.66, 10.23, 20.21], [4.91, 8.29, 20.37], [5.77, 1.75, 20.37], [0.3, 1.62, 20.55], [3.26, 8.17, 20.55], [1.72, 11.12, 20.87], [1.84, 4.58, 20.88], [6.45, 5.5, 21.49], [4.22, 12.05, 21.46], [0.64, 2.35, 21.93], [2.91, 8.88, 21.93], [5.47, 9.7, 22.56], [5.22, 3.17, 22.57], [6.82, 6.11, 22.91], [3.86, 12.65, 22.89], [2.22, 12.49, 23.05], [1.34, 5.95, 23.07], [3.07, 4.02, 23.3], [0.49, 10.56, 23.31], [6.5, 7.6, 23.43], [4.19, 1.05, 23.4], [1.67, 1.89, 24.02], [1.89, 8.43, 24.04], [1.26, 11.68, 24.16], [2.32, 5.13, 24.17], [4.54, 11.63, 24.0], [6.15, 5.09, 24.03], [4.27, 9.21, 24.92], [6.42, 2.67, 24.94], [0.53, 12.87, 24.91], [3.06, 6.32, 24.92], [1.3, 4.28, 25.16], [2.28, 10.82, 25.15], [3.94, 10.73, 25.3], [6.76, 4.19, 25.33], [5.16, 7.02, 25.64], [5.54, 0.46, 25.6], [4.52, 11.49, 26.56], [6.21, 4.94, 26.6], [1.07, 0.66, 53.15], [7.05, 2.85, 51.44], [5.92, 0.66, 49.41], [1.25, 0.66, 47.75], [0.08, 2.84, 46.05], [2.47, 2.85, 44.03], [1.32, 0.66, 42.32], [0.01, 2.84, 39.32], [5.97, 0.66, 37.61], [1.24, 0.66, 35.59], [0.06, 2.84, 33.89], [2.5, 2.89, 32.21], [1.33, 0.67, 30.23], [0.25, 2.75, 28.5], [1.07, 5.02, 53.15], [7.05, 7.21, 51.44], [5.92, 5.02, 49.41], [1.25, 5.03, 47.75], [0.08, 7.2, 46.05], [2.47, 7.21, 44.03], [1.32, 5.02, 42.32], [0.01, 7.2, 39.32], [5.97, 5.02, 37.61], [1.24, 5.02, 35.59], [0.06, 7.21, 33.89], [2.51, 7.19, 32.19], [1.39, 5.01, 30.15], [0.3, 7.3, 28.44], [4.63, 2.84, 53.15], [3.49, 5.03, 51.44], [2.36, 2.84, 49.41], [4.81, 2.84, 47.75], [3.64, 5.02, 46.05], [6.03, 5.03, 44.03], [4.88, 2.84, 42.32], [3.56, 5.02, 39.32], [2.41, 2.84, 37.61], [4.8, 2.84, 35.59], [3.62, 5.03, 33.89], [6.06, 5.02, 32.31], [4.94, 2.86, 30.22], [3.76, 5.0, 28.5], [1.07, 9.38, 53.15], [7.05, 11.57, 51.44], [5.92, 9.39, 49.41], [1.25, 9.39, 47.75], [0.08, 11.57, 46.05], [2.47, 11.57, 44.03], [1.32, 9.39, 42.32], [0.01, 11.57, 39.32], [5.97, 9.39, 37.61], [1.24, 9.39, 35.59], [0.06, 11.57, 33.89], [2.54, 11.56, 32.28], [1.39, 9.38, 30.2], [0.26, 11.6, 28.49], [4.63, 7.2, 53.15], [3.49, 9.39, 51.44], [2.36, 7.21, 49.41], [4.81, 7.21, 47.75], [3.64, 9.38, 46.05], [6.03, 9.39, 44.03], [4.88, 7.2, 42.32], [3.56, 9.38, 39.32], [2.41, 7.21, 37.61], [4.8, 7.2, 35.59], [3.62, 9.39, 33.89], [6.07, 9.39, 32.21], [4.94, 7.2, 30.21], [3.84, 9.33, 28.53], [4.63, 11.57, 53.15], [3.49, 0.66, 51.44], [2.36, 11.57, 49.41], [4.81, 11.57, 47.75], [3.64, 0.66, 46.05], [6.03, 0.67, 44.03], [4.88, 11.57, 42.32], [3.56, 0.66, 39.32], [2.41, 11.57, 37.61], [4.8, 11.57, 35.59], [3.62, 0.66, 33.89], [6.07, 0.66, 32.21], [4.98, 11.56, 30.17], [3.81, 0.74, 28.57]], "relaxed_positions_A": [[2.65, 4.01, 7.34], [0.9, 10.55, 7.33], [1.97, 8.63, 8.33], [1.6, 2.08, 8.33], [3.2, 4.84, 8.55], [0.36, 11.38, 8.55], [5.82, 11.33, 8.78], [4.86, 4.78, 8.77], [6.6, 2.72, 9.02], [4.08, 9.27, 9.01], [2.85, 6.38, 8.88], [0.72, 12.92, 8.88], [5.45, 0.61, 9.9], [5.22, 7.15, 9.9], [4.81, 10.46, 9.76], [5.87, 3.92, 9.76], [0.96, 10.53, 9.91], [2.6, 3.99, 9.91], [0.64, 8.01, 10.51], [2.92, 1.47, 10.51], [4.05, 11.57, 10.63], [6.63, 5.03, 10.63], [4.9, 3.1, 10.87], [5.78, 9.64, 10.86], [0.3, 9.5, 11.02], [3.26, 2.95, 11.02], [1.66, 5.89, 11.33], [1.9, 12.43, 11.33], [6.48, 0.15, 11.99], [4.2, 6.7, 11.99], [0.67, 10.09, 12.45], [2.89, 3.55, 12.45], [5.4, 4.48, 13.04], [5.28, 11.02, 13.04], [6.82, 0.88, 13.36], [3.86, 7.42, 13.36], [2.21, 7.3, 13.55], [1.35, 0.75, 13.55], [3.1, 11.91, 13.7], [0.46, 5.36, 13.7], [6.44, 2.38, 13.74], [4.24, 8.92, 13.74], [1.78, 9.74, 14.58], [1.78, 3.2, 14.58], [1.19, 6.47, 14.58], [2.37, 13.02, 14.58], [4.5, 6.47, 14.58], [6.18, 13.02, 14.58], [4.24, 4.02, 15.42], [6.44, 10.56, 15.42], [0.46, 7.58, 15.46], [3.1, 1.03, 15.46], [1.35, 12.19, 15.62], [2.21, 5.64, 15.62], [3.86, 5.52, 15.8], [6.82, 12.07, 15.8], [5.28, 1.92, 16.13], [5.4, 8.46, 16.13], [2.9, 9.34, 16.74], [0.66, 2.79, 16.74], [4.22, 6.25, 17.17], [6.46, 12.8, 17.17], [1.84, 0.58, 17.79], [1.72, 7.13, 17.79], [3.26, 10.07, 18.11], [0.3, 3.52, 18.11], [5.77, 3.4, 18.3], [4.91, 9.95, 18.3], [6.66, 8.01, 18.45], [4.02, 1.47, 18.45], [2.88, 11.57, 18.49], [0.68, 5.03, 18.49], [5.34, 5.85, 19.33], [5.34, 12.39, 19.33], [4.75, 2.57, 19.33], [5.93, 9.12, 19.33], [0.94, 2.57, 19.33], [2.62, 9.12, 19.33], [0.68, 0.12, 20.17], [2.88, 6.67, 20.17], [4.02, 3.68, 20.21], [6.66, 10.23, 20.21], [4.91, 8.29, 20.37], [5.77, 1.75, 20.37], [0.3, 1.62, 20.55], [3.26, 8.17, 20.55], [1.72, 11.12, 20.88], [1.84, 4.58, 20.89], [6.45, 5.5, 21.47], [4.22, 12.05, 21.45], [0.65, 2.35, 21.93], [2.91, 8.89, 21.93], [5.46, 9.72, 22.56], [5.23, 3.18, 22.57], [6.82, 6.12, 22.89], [3.87, 12.67, 22.87], [2.23, 12.51, 23.04], [1.35, 5.96, 23.05], [3.07, 4.03, 23.29], [0.5, 10.58, 23.29], [6.5, 7.61, 23.39], [4.2, 1.07, 23.38], [1.69, 1.91, 24.03], [1.89, 8.45, 24.04], [1.26, 11.7, 24.15], [2.32, 5.15, 24.16], [4.54, 11.65, 23.99], [6.15, 5.11, 24.02], [4.28, 9.22, 24.9], [6.42, 2.68, 24.92], [0.53, 12.89, 24.89], [3.07, 6.34, 24.89], [1.3, 4.31, 25.14], [2.28, 10.85, 25.13], [3.94, 10.75, 25.29], [6.76, 4.21, 25.32], [5.18, 7.03, 25.61], [5.53, 0.47, 25.58], [4.52, 11.49, 26.55], [6.2, 4.95, 26.59], [1.04, 0.65, 53.17], [7.03, 2.84, 51.47], [5.9, 0.65, 49.44], [1.22, 0.65, 47.78], [0.06, 2.83, 46.08], [2.45, 2.84, 44.05], [1.29, 0.65, 42.35], [-0.02, 2.83, 39.35], [5.94, 0.65, 37.64], [1.21, 0.65, 35.62], [0.04, 2.84, 33.92], [2.48, 2.87, 32.21], [1.3, 0.66, 30.24], [0.23, 2.75, 28.51], [1.04, 5.01, 53.17], [7.03, 7.2, 51.47], [5.9, 5.02, 49.44], [1.22, 5.02, 47.78], [0.06, 7.2, 46.08], [2.45, 7.2, 44.05], [1.29, 5.01, 42.35], [-0.02, 7.19, 39.35], [5.94, 5.02, 37.64], [1.21, 5.01, 35.62], [0.04, 7.2, 33.92], [2.49, 7.18, 32.19], [1.39, 5.0, 30.18], [0.28, 7.26, 28.46], [4.6, 2.83, 53.17], [3.47, 5.02, 51.47], [2.34, 2.83, 49.44], [4.78, 2.84, 47.78], [3.62, 5.01, 46.08], [6.0, 5.02, 44.05], [4.85, 2.83, 42.35], [3.54, 5.01, 39.35], [2.38, 2.83, 37.64], [4.77, 2.83, 35.62], [3.6, 5.02, 33.92], [6.06, 5.01, 32.3], [4.91, 2.86, 30.22], [3.76, 4.99, 28.49], [1.04, 9.38, 53.17], [7.03, 11.56, 51.47], [5.9, 9.38, 49.44], [1.22, 9.38, 47.78], [0.06, 11.56, 46.08], [2.45, 11.57, 44.05], [1.29, 9.38, 42.35], [-0.02, 11.56, 39.35], [5.94, 9.38, 37.64], [1.21, 9.38, 35.62], [0.04, 11.56, 33.92], [2.51, 11.55, 32.27], [1.37, 9.36, 30.2], [0.26, 11.58, 28.49], [4.6, 7.19, 53.17], [3.47, 9.38, 51.47], [2.34, 7.2, 49.44], [4.78, 7.2, 47.78], [3.62, 9.38, 46.08], [6.0, 9.38, 44.05], [4.85, 7.2, 42.35], [3.54, 9.38, 39.35], [2.38, 7.2, 37.64], [4.77, 7.2, 35.62], [3.6, 9.38, 33.92], [6.05, 9.39, 32.19], [4.9, 7.19, 30.22], [3.83, 9.31, 28.53], [4.6, 11.56, 53.17], [3.47, 0.66, 51.47], [2.34, 11.56, 49.44], [4.78, 11.56, 47.78], [3.62, 0.65, 46.08], [6.0, 0.66, 44.05], [4.85, 11.56, 42.35], [3.54, 0.65, 39.35], [2.38, 11.56, 37.64], [4.77, 11.56, 35.62], [3.6, 0.65, 33.92], [6.04, 0.64, 32.21], [4.96, 11.55, 30.18], [3.77, 0.74, 28.55]], "largest_force_eV_per_A": 0.049}, "notes_on_the_results": {"warnings": ["Spin–orbit coupling may close or invert GeSb₂Te₄'s gap, so its edges may be out by a few tenths of an eV.", "The comparison with measurements had no search of the whole zone, and took every spin–orbit shift from r²SCAN, so it doesn't test how the edges of GeSb₂Te₄ are found here."]}, "run_times": ["structure search with the learned potential PET-MAD and D3 (204 atoms): 666 s on 16 vCPUs (AMD EPYC).", "r²SCAN+rVV10 potentials and edges of a bulk crystal in our DFT code, 2 runs (7 to 30 atoms): 16 to 18 s each on 16 vCPUs (AMD EPYC, Intel Xeon).", "HSE06 band edges of a bulk crystal in our DFT code (30 atoms): 9 s on 60 vCPUs (AMD EPYC).", "HSE06 band edges of a bulk crystal in our DFT code (7 atoms): 31 s on 16 vCPUs (AMD EPYC).", "r²SCAN+rVV10 relaxation of a slab in our DFT code, 3 runs (84 to 204 atoms): 64 to 993 s each on 16 vCPUs (AMD EPYC).", "r²SCAN+rVV10 single point of a slab in our DFT code, 3 runs (84 to 204 atoms): 47 to 876 s each on 16 vCPUs (AMD EPYC, Intel Xeon).", "HSE06 band edges of SrSiO₃, at listed points and over the zone, in our DFT code (30 atoms): 30 s on 16 vCPUs (AMD EPYC).", "HSE06 band edges of GeSb₂Te₄, at listed points and over the zone, in our DFT code (7 atoms): 35 s on 16 vCPUs (Intel Xeon).", "HSE06 band edges of GeSb₂Te₄ over the zone, without and with spin–orbit coupling, each started from r²SCAN, in our DFT code (7 atoms): 131 s on 16 vCPUs (Intel Xeon)."]}